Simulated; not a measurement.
{"property": "nucleation of a metal on a surface: a small cluster, flat against heaped", "metal": "Au", "atoms": 4, "substrate": "α-cristobalite SiO₂(101) with 2.4 OSiMe₃ and 2.4 OH per nm²", "series": ["Au clusters on α-cristobalite SiO₂(101) with 2.4 OSiMe₃ and 2.4 OH per nm², by the number of atoms", "Clusters of 4 atoms on α-cristobalite SiO₂(101) with 2.4 OSiMe₃ and 2.4 OH per nm², by the metal", "Clusters of 4 Au atoms, by the substrate"], "slab": "The slab was cut from the bulk crystal, with two sheets of tetrahedra. Its lowest layers are held at the bulk's places, and their cut bonds are capped with H. Its top was annealed with the learned potential PET-MAD-S 1.6, and r²SCAN+rVV10 then chose among several forms. SiMe₃ took the place of H in half of the silanols. Its cell has 160 atoms. The groups are crowded, and this is one of several ways to place them.", "method": "Plane-wave PAW DFT, with a dipole correction, a 2×2 k-mesh and 0.03 eV of Gaussian smearing, from which the energies are extrapolated to none. r²SCAN+rVV10 (cutoff 570 eV) chose the structures. PBEsol (510 eV) and rev-vdW-DF2 (510 eV) relaxed those again wherever they give a value, with no wider search. All are on r²SCAN+rVV10's lattice. HSE06+D3(BJ) (510 eV) gives single points on r²SCAN+rVV10's structures. In the DFT code each final energy had a search for lower electronic states with collinear spins, which doesn't try every magnetic order. There is no spin–orbit, zero-point or thermal term, and no vibrations were calculated. The free atom is in each method's lowest state, which needn't be the real atom's.", "search": "The learned potentials PET-MAD-S v1.6.0 and PET-OMat-S v1.0.0 (with D3) and a third one relaxed 602 random, grown and altered starts, some of them as deep as the lone adatom, and any that split or came within 4.3 Å of its periodic image was dropped. r²SCAN+rVV10 at 450 eV on a 1×1 k-mesh shifted off Γ began to relax 38 of their low structures, and went on with 12, of which 4 had the full settings. A potential also chose some of the relaxations' steps, but every structure here ends on DFT's own forces (at most 0.06 eV/Å, or 0.08 in the other relaxed methods). PBEsol's values for the flat cluster of 3 are from another structure, which another search had chosen, and which is 0.12 eV lower in that method.", "definitions": "A cluster is heaped if an atom sits on top of others, or stands over 1.2 Å above one and clearly further from the slab, so an upright one counts. Any other is called flat, and can be tilted, puckered or even three-dimensional. Either may be a saddle. One under which a bond of the slab has parted counts apart, as reacted. Reactions, alloying and defects weren't searched for. But for their difference, the energies are of the lower of flat and heaped, and a positive binding is a gain.", "known_errors": "This method missed our own marks against measurements. In r²SCAN+rVV10, dimers' binding on metals had a median error of 47% (0.09 eV; always guessing the measured median gives 34%), too strong in 6 of 14, with the right sign in 10 of 11 changes over 0.1 eV. Lone atoms' binding, nearly all on metals, had a median error of 26% (0.53 eV; always guessing the measured median gives 15%), too strong in 21 of 26, with the right sign in 48 of 62 changes over 0.1 eV. Whether the flat cluster of six is the lower gave the observed wetting in 50 of 59 pairs, and wrongly said 'wets' in 9 and 'does not wet' in 0, while guessing that metals alone are wetted gets 50. No nitride, silica or passivated face was among these. A search of twice the effort from another seed, on 25 random pairs of this sort, ended over 0.1 eV lower for 8 of 129 structures and as much higher for 1 (by at most 1.2 eV, or 11% of that one's binding against free atoms). It found 6 forms that the first hadn't, and missed 3. With a denser mesh (and a metal one layer thicker) or a wider sheet, the binding per atom of 12 clusters of four against free atoms moved by at most 0.09 eV (2%). Heaped less flat moved by at most 0.11 eV (10% of its mean size), but for one case whose new search missed the lowest heap, by 2.0 eV.", "doubts": ["Some of these results are doubtful; see the notes after them."], "note": "Its flat form's atoms differ in height by 1.0 Å, so that form isn't a level layer.", "energies_eV": {"heaped less flat, for the whole cluster (positive if flat is lower)": {"r²SCAN+rVV10": 0.06, "rev-vdW-DF2": 0.07, "HSE06+D3(BJ)": 0.05}, "binding per atom, against lone adatoms": {"r²SCAN+rVV10": 1.55, "PBEsol": 1.72, "rev-vdW-DF2": 1.5, "HSE06+D3(BJ)": 1.44}, "binding of the last atom, against a lone adatom": {"r²SCAN+rVV10": 2.47, "PBEsol": 2.69, "rev-vdW-DF2": 2.47}, "energy per atom over the bulk metal": {"r²SCAN+rVV10": 1.59, "PBEsol": 1.59, "rev-vdW-DF2": 1.42}, "binding per atom, against free atoms": {"r²SCAN+rVV10": 2.23, "PBEsol": 2.14, "rev-vdW-DF2": 1.95, "HSE06+D3(BJ)": 1.96}, "binding against two clusters, of 2 and 2 atoms": {"r²SCAN+rVV10": 0.4, "PBEsol": 0.32, "rev-vdW-DF2": 0.5, "HSE06+D3(BJ)": 0.51}}, "agreement_on_the_sign": {"heaped less flat, for the whole cluster (positive if flat is lower)": "too close to tell, as a value is within 0.05 eV of zero", "binding per atom, against lone adatoms": "all 4 methods agree"}, "changes_of_form": ["In PBEsol the flat cluster became heaped."], "structures_in_r²SCAN+rVV10": {"surface_cell_ang": [[12.86, 0.0], [-2.05, 12.69]], "flat": {"shape": "planar", "raised_atoms": 0, "distances_between_neighbours_ang": [2.52, 2.54, 2.64, 2.7], "each_atom's_nearest_in_the_slab_ang": ["H 2.03, H 2.29, C 2.56", "H 2.32", "O 2.25, H 2.40", "H 2.56, H 2.62"], "heights_over_the_clean_slab's_highest_atom_but_H_ang": [-1.02, -0.79, -1.79, -1.06], "largest_move_of_a_slab_atom_but_H_ang": 0.91, "bader_charge_e": -0.08, "atoms'_Hirshfeld_moments_muB": [0.0, 0.0, 0.0, 0.0], "moment_of_the_cell_muB": 0.0, "highest_filled_and_lowest_empty_level_on_the_mesh_from_the_vacuum_eV": [-5.42, -2.81], "binding_within_the_cluster_lifted_off_and_frozen_eV": 6.66, "binding_of_that_frozen_cluster_to_the_slab_eV": 2.27, "distance_to_its_periodic_image_ang": 8.4, "atoms_from_its_middle_ang": ["Au 0.96 -1.97 0.15", "Au -0.44 0.25 0.37", "Au 2.06 0.18 -0.63", "Au -2.59 1.54 0.11"], "nearest_slab_atoms_ang": ["H 0.33 -3.87 -0.20", "O 3.49 1.69 -1.49", "H -0.45 -3.29 1.38", "H -0.82 1.19 -1.71", "H 2.86 -1.77 -1.77", "C -0.40 -4.09 0.62", "H -2.67 4.16 0.15", "H 4.73 -0.48 -0.93", "H 2.45 2.10 1.39", "H 0.17 2.95 0.89", "H -2.47 -1.76 0.23", "H 4.38 -1.00 0.72", "O -0.20 1.24 -2.46", "H -1.78 -2.03 -1.35", "H 4.00 1.29 1.66", "C 3.54 2.22 1.34", "H -4.57 -0.83 1.04", "C 5.18 -0.70 0.04", "H -0.03 -4.98 1.11", "O 3.50 -2.43 -2.10", "Si 4.14 2.78 -0.33"]}, "heaped": {"shape": "planar", "raised_atoms": 1, "distances_between_neighbours_ang": [2.52, 2.53, 2.64, 2.65], "each_atom's_nearest_in_the_slab_ang": ["H 2.33, H 2.55", "O 2.28, H 2.44", "H 1.89, C 2.52", "H 2.57, H 2.70, H 2.88"], "heights_over_the_clean_slab's_highest_atom_but_H_ang": [-0.39, -1.8, -0.56, -0.76], "largest_move_of_a_slab_atom_but_H_ang": 0.71, "bader_charge_e": -0.08, "atoms'_Hirshfeld_moments_muB": [0.0, 0.0, 0.0, 0.0], "moment_of_the_cell_muB": 0.0, "highest_filled_and_lowest_empty_level_on_the_mesh_from_the_vacuum_eV": [-5.45, -2.71], "binding_within_the_cluster_lifted_off_and_frozen_eV": 6.71, "binding_of_that_frozen_cluster_to_the_slab_eV": 2.16, "distance_to_its_periodic_image_ang": 8.0, "atoms_from_its_middle_ang": ["Au 2.86 -0.90 0.49", "Au -1.39 1.49 -0.92", "Au -2.02 -0.63 0.32", "Au 0.54 0.03 0.11"], "nearest_slab_atoms_ang": ["H -2.64 -1.90 1.58", "O -1.51 3.16 -2.47", "H 2.39 -0.14 -1.67", "H -0.27 3.47 -0.02", "C -2.99 -2.83 1.04", "H 4.58 0.94 0.86", "H -0.13 -2.59 -0.01", "H -4.12 1.11 -0.54", "H 2.41 2.15 0.66", "H -1.84 4.04 -2.27", "H -2.14 -3.50 0.97", "H -5.03 -0.74 0.37", "O -0.64 1.22 -3.93", "H -4.25 2.76 -1.15", "Si -4.11 -2.85 -0.48", "O -3.27 -2.58 -1.87", "H -1.11 -3.20 -1.36", "H 0.58 -2.73 -1.59", "H 2.01 -3.99 1.17", "O 2.45 0.26 -2.56", "Si -1.47 2.59 -4.03", "C -4.64 2.07 -0.41"]}}, "states_in_HSE06+D3(BJ)": {"flat": {"moment_of_the_cell_muB": 0.0, "highest_filled_and_lowest_empty_level_on_the_mesh_from_the_vacuum_eV": [-5.57, -2.42]}, "heaped": {"moment_of_the_cell_muB": 0.0, "highest_filled_and_lowest_empty_level_on_the_mesh_from_the_vacuum_eV": [-5.61, -2.32]}, "clean slab": {"band_edges_from_the_vacuum_on_a_2x2_mesh_through_Gamma_eV": [-7.51, -0.78]}, "D3's_part_of_heaped_less_flat_which_can_jump_with_coordination_eV": 0.16}, "lone_adatom": {"binding_against_the_free_atom_eV": {"r²SCAN+rVV10": 0.68, "PBEsol": 0.42, "rev-vdW-DF2": 0.46, "HSE06+D3(BJ)": 0.52}, "in_r²SCAN+rVV10": {"each_atom's_nearest_in_the_slab_ang": ["H 2.34, O 2.53"], "heights_over_the_clean_slab's_highest_atom_but_H_ang": [-1.78], "largest_move_of_a_slab_atom_but_H_ang": 0.55, "bader_charge_e": 0.01, "atoms'_Hirshfeld_moments_muB": [0.7], "moment_of_the_cell_muB": 1.0, "highest_filled_and_lowest_empty_level_on_the_mesh_from_the_vacuum_eV": [-5.14, -3.98]}}, "free_atom's_unpaired_electrons": {"r²SCAN+rVV10": 1.0, "PBEsol": 1.0, "rev-vdW-DF2": 1.0, "HSE06+D3(BJ)": 1.0}, "bulk_metal_cohesive_energy_eV": {"r²SCAN+rVV10": 3.82, "PBEsol": 3.73, "rev-vdW-DF2": 3.37}, "clean_slab_in_r²SCAN+rVV10": {"band_edges_from_the_vacuum_on_a_2x2_mesh_through_Gamma_eV": [-6.86, -0.93]}, "other_runs": "Those of the lone adatom, the clean slab and the other references are in this pair's record of two atoms, and each smaller cluster's in its own.", "notes_on_the_results": {"doubts": ["Under the lone adatom, a slab atom over 4.5 Å away moved by 0.4 Å, so its energy may include a change of the surface itself.", "The lone adatom lies 1.8 Å below the slab's highest atom but H, and so in the surface or a hollow of it.", "Under the flat cluster of 3, a slab atom over 4.5 Å away moved by 2.6 Å, so its energy may include a change of the surface itself.", "An atom of the flat cluster of 3 lies 2.3 Å below the slab's highest atom but H, and so in the surface or a hollow of it.", "Under the heaped cluster of 3, a slab atom over 4.5 Å away moved by 0.8 Å, so its energy may include a change of the surface itself.", "An atom of the heaped cluster of 3 lies 1.9 Å below the slab's highest atom but H, and so in the surface or a hollow of it.", "Under the flat cluster, a slab atom over 4.5 Å away moved by 0.8 Å, so its energy may include a change of the surface itself.", "An atom of the flat cluster lies 1.8 Å below the slab's highest atom but H, and so in the surface or a hollow of it.", "Under the heaped cluster, a slab atom over 4.5 Å away moved by 0.7 Å, so its energy may include a change of the surface itself.", "An atom of the heaped cluster lies 1.8 Å below the slab's highest atom but H, and so in the surface or a hollow of it."]}, "run_times": ["relaxations with a learned potential, and not DFT, 5 runs (164 atoms): 1 to 27 s each on one shared H100.", "search for a cluster's structures on the learned potential PET-MAD-S v1.6.0 (164 atoms): 2,346 s on 8 vCPUs (AMD EPYC).", "search for a cluster's structures on the learned potential PET-OMat-S v1.0.0 (164 atoms): 1,467 s on 8 vCPUs (AMD EPYC).", "r²SCAN+rVV10 points of a first look at a cluster, in the DFT code, 11 runs (164 atoms): 12 to 20 s each on one H100.", "r²SCAN+rVV10 points of a first look at a cluster (first steps chosen on PET-MAD-S v1.6.0, corrected to them), in the DFT code, 14 runs (164 atoms): 23 to 46 s each on one H100.", "r²SCAN+rVV10 points of a first look at a cluster (first steps chosen on PET-OMat-S v1.0.0, corrected to them), in the DFT code, 13 runs (164 atoms): 19 to 44 s each on one H100.", "r²SCAN+rVV10 points that relax a cluster (first steps chosen on PET-MAD-S v1.6.0, corrected to them), in the DFT code, 3 runs (164 atoms): 23 to 37 s each on one H100.", "r²SCAN+rVV10 points that relax a cluster, in the DFT code, 4 runs (164 atoms): 12 to 21 s each on one H100.", "r²SCAN+rVV10 points that relax a cluster, with the search for lower states (first steps chosen on PET-MAD-S v1.6.0, corrected to them), in the DFT code, 2 runs (164 atoms): 32 to 38 s each on one H100.", "r²SCAN+rVV10 points that relax a cluster, with the search for lower states, in the DFT code, 2 runs (164 atoms): 22 to 24 s each on one H100.", "search for a cluster's structures at the lone adatom's depth, on the learned potential PET-MAD-S v1.6.0, 3 runs (164 atoms): 678 to 762 s each on 16 vCPUs (AMD EPYC).", "search for a cluster's structures at the lone adatom's depth, on the learned potential PET-OMat-S v1.0.0, 3 runs (164 atoms): 436 to 527 s each on 16 vCPUs (AMD EPYC).", "r²SCAN+rVV10 points that relax a cluster (first steps chosen on PET-OMat-S v1.0.0, corrected to them), in the DFT code, 3 runs (164 atoms): 24 to 45 s each on one H100.", "PBEsol points that relax a cluster, with the search for lower states (first steps chosen on PET-MAD-S v1.6.0, corrected to them), in the DFT code (164 atoms): 77 s on one H100.", "rev-vdW-DF2 points that relax a cluster, with the search for lower states (first steps chosen on PET-MAD-S v1.6.0, corrected to them), in the DFT code (164 atoms): 48 s on one H100.", "HSE06+D3(BJ) single point of a cluster on its slab, with the search for lower states, in the DFT code, 2 runs (164 atoms): 63 s each on one H100.", "r²SCAN+rVV10 single points of a cluster lifted off its slab, with the search for lower states, in the DFT code, 2 runs (4 atoms): 11 s each on one H100.", "PBEsol points that relax a cluster, with the search for lower states, in the DFT code (164 atoms): 42 s on one H100.", "rev-vdW-DF2 points that relax a cluster, with the search for lower states, in the DFT code (164 atoms): 33 s on one H100."]}